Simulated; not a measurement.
{"title": "Ordered monolayers of R–SO₃H (R = 1H,1H,2H,2H-perfluorodecyl) on bare rutile GeO₂(110)", "method": "Plane-wave PAW DFT in VASP 6.6.1, at 0 K with no vibrations. rev-vdW-DF2 relaxed the structures, and r²SCAN+rVV10, optB88-vdW and BEEF-vdW are single points on those. The three vdW-DFs use VASP's recommended PAW datasets at 500 eV, and r²SCAN+rVV10 harder ones at 600 eV. The single points have real-space projectors, a dipole correction and on a metal a finer mesh of k-points than the relaxations. Smearing is Gaussian, of 0.15 eV on a metal and otherwise 0.03, and energies are extrapolated to none. At each density, rigid molecules with extended chains were packed from random starts, the learned potential PET-MAD-S with D3 relaxed and varied the best of those, and DFT relaxed the lowest few. The free molecule is the lowest of up to four conformers, with its chain extended. A second search on the potential began from the lowest arrangements of the heads and their protons that it had found with ethyl tails.", "known_errors": "This kind of calculation missed our marks against measured monolayers, each of which was compared at its measured density, or else at the one with the lowest energy per molecule. For 33 layers the change of work function was off by 0.5 to 0.6 eV (69 to 87%, by the functional), mostly too negative, which is about as poor as guessing one value. Only 8 of those were measured from a clean face, and there rev-vdW-DF2 was off by 0.4 eV (56%). The tilts of 22 were off by 23° (109%), mostly too large. The thicknesses of 13 were off by 18%, and the densities of 18 by 19%, both mostly too small. The energies are unchecked. A second, harder search of 55 random layers found a packing over 0.1 eV lower for 3 of them, by up to 0.3 eV (16%). It moved their changes of work function, which depend strongly on the packing, by about 0.14 eV (12%) on average, and by up to 1.6 eV. Finer k-points moved 16 layers' energies by at most 0.02 eV (0.3% on average). The layer is a perfect crystal with at most three molecules in its cell, on a flat face. So small a cell can space the heads unevenly, which overstates a layer's crowding. A real layer has disordered chains, domains and pinholes, and may rebuild the face, as thiolates do on Cu, Ag and Au by binding adatoms. The search started from the stated form of the head, with acidic protons free to move, so another form may be lower. No barrier to forming the layer, or to its falling apart, was calculated. The energies leave out the entropy that a gas loses on binding, and any solvent, so they don't by themselves say which density forms. ", "face": {"name": "bare rutile GeO₂(110)", "made": "The slab was cut from the bulk crystal, with 4 trilayers, of which the lowest 2 are held. Its back is bare and relaxed. It keeps the lattice constants of r²SCAN+rVV10, and was relaxed again in each layer's own cell.", "caveat": "Binding on this face changes with the number of layers. On the bare slab, split water is bound about 0.1 eV (7%) more weakly than with five or six."}, "molecule": {"formula": "C₁₀H₅F₁₇O₃S", "smiles": "OS(=O)(=O)CCC(F)(F)C(F)(F)C(F)(F)C(F)(F)C(F)(F)C(F)(F)C(F)(F)C(F)(F)F", "R": "1H,1H,2H,2H-perfluorodecyl"}, "equation": "R–SO₃H → RSO₃* + H*", "notation": "* marks what is on the face, and a negative energy is downhill from the clean face and the gas. The H* is on one of the face's anions. A tilt is from the face's normal, and the thickness runs from the clean face's highest atom to each molecule's highest, both other than H, and is averaged over the cell's molecules. The change of work function is that of the vacuum level over the face, against that under the slab. It leaves out band bending.", "layers": [{"molecules_per_nm²": 3.74, "area_per_molecule_Å²": 26.8, "molecules_in_the_cell": 2, "k_points": "2×3", "energy_of_the_equation_per_molecule_eV": {"rev-vdW-DF2": -2.56, "r²SCAN+rVV10": -3.09, "optB88-vdW": -3.19, "BEEF-vdW": -2.27}, "energy_per_area_in_rev-vdW-DF2_eV_per_nm²": -9.6, "change_of_work_function_eV": {"rev-vdW-DF2": -0.19, "r²SCAN+rVV10": -0.2, "optB88-vdW": -0.18, "BEEF-vdW": -0.09}, "tilt_of_each_tail_degrees": [19, 15], "thickness_Å": 15.0, "gauche_bonds_within_the_cell's_tails": 0, "each_molecule's_bonds_to_the_face_Å": ["O–Ge 1.99, O–Ge 2.02", "O–Ge 2.00"], "packings_relaxed_with_the_potential": 479, "DFT's_other_packings_above_it_eV_per_molecule": [0.03, 0.07]}, {"molecules_per_nm²": 2.8, "area_per_molecule_Å²": 35.7, "molecules_in_the_cell": 1, "k_points": "3×3", "energy_of_the_equation_per_molecule_eV": {"rev-vdW-DF2": -2.96, "r²SCAN+rVV10": -3.55, "optB88-vdW": -3.57, "BEEF-vdW": -2.67}, "energy_per_area_in_rev-vdW-DF2_eV_per_nm²": -8.3, "change_of_work_function_eV": {"rev-vdW-DF2": -0.98, "r²SCAN+rVV10": -1.02, "optB88-vdW": -0.97, "BEEF-vdW": -0.91}, "tilt_of_each_tail_degrees": [46], "thickness_Å": 11.8, "gauche_bonds_within_the_cell's_tails": 0, "each_molecule's_bonds_to_the_face_Å": ["O–Ge 2.04, O–Ge 2.06"], "packings_relaxed_with_the_potential": 239, "DFT's_other_packings_above_it_eV_per_molecule": [0.02, 0.02]}, {"molecules_per_nm²": 2.24, "area_per_molecule_Å²": 44.6, "molecules_in_the_cell": 2, "k_points": "2×2", "energy_of_the_equation_per_molecule_eV": {"rev-vdW-DF2": -3.0, "r²SCAN+rVV10": -3.58, "optB88-vdW": -3.55, "BEEF-vdW": -2.59}, "energy_per_area_in_rev-vdW-DF2_eV_per_nm²": -6.7, "change_of_work_function_eV": {"rev-vdW-DF2": -0.89, "r²SCAN+rVV10": -0.91, "optB88-vdW": -0.88, "BEEF-vdW": -0.84}, "tilt_of_each_tail_degrees": [53, 53], "thickness_Å": 10.2, "gauche_bonds_within_the_cell's_tails": 1, "each_molecule's_bonds_to_the_face_Å": ["O–Ge 2.01, O–Ge 2.08", "O–Ge 2.02, O–Ge 2.04"], "packings_relaxed_with_the_potential": 478, "DFT's_other_packings_above_it_eV_per_molecule": [0.01, 0.07]}], "between_the_densities": {"molecules_per_nm²_with_the_lowest_energy_per_molecule": {"rev-vdW-DF2": 2.24, "r²SCAN+rVV10": 2.24, "optB88-vdW": 2.8, "BEEF-vdW": 2.8}, "one_density_is_within_0.05_eV_of_the_lowest_in_every_method": true, "energy_of_each_added_molecule_eV": {"from 2.24 to 2.80 per nm²": {"rev-vdW-DF2": -2.8, "r²SCAN+rVV10": -3.5, "optB88-vdW": -3.6, "BEEF-vdW": -3.0}, "from 2.80 to 3.74 per nm²": {"rev-vdW-DF2": -1.4, "r²SCAN+rVV10": -1.7, "optB88-vdW": -2.0, "BEEF-vdW": -1.1}}, "note": "An added molecule's energy is a small difference between two layers, which magnifies their errors several times."}, "structure_of_one_layer": {"molecules_per_nm²": 3.74, "cell_Å": [[6.976, 5.041, 0.0], [-3.643, 5.041, 0.0], [0.0, 0.0, 48.0]], "atoms_Å": ["O 5.15 7.56 1.00 held", "Ge 6.97 5.04 2.46 held", "Ge -0.66 3.36 2.07 held", "O 0.48 1.78 2.16 held", "O -1.81 4.94 2.16 held", "O 5.15 7.56 3.44 held", "O 6.97 5.04 4.26 held", "Ge 5.15 7.56 5.28 held", "Ge 1.16 0.84 5.51 held", "O -1.38 4.35 5.39 held", "O 0.05 2.37 5.39 held", "O 6.97 5.04 6.68 held", "O 5.15 7.56 7.31", "Ge 6.98 5.04 8.64", "Ge -0.66 3.35 8.53", "O 0.45 1.81 8.57", "O -1.78 4.90 8.56", "O 5.15 7.56 9.80", "O 7.00 5.04 10.55", "Ge 5.16 7.55 11.74", "Ge 1.21 0.86 11.83", "O -1.35 4.32 11.79", "O 0.05 2.37 11.75", "O 6.92 5.07 12.99", "O 0.50 4.20 1.00 held", "Ge 2.32 1.68 2.46 held", "Ge 1.67 5.04 2.07 held", "O 2.81 3.46 2.16 held", "O 0.52 6.62 2.16 held", "O 0.50 4.20 3.44 held", "O 2.32 1.68 4.26 held", "Ge 0.50 4.20 5.28 held", "Ge 3.49 2.52 5.51 held", "O 0.95 6.03 5.39 held", "O 2.38 4.05 5.39 held", "O 2.32 1.68 6.68 held", "O 0.50 4.19 7.30", "Ge 2.32 1.67 8.62", "Ge 1.66 5.04 8.50", "O 2.78 3.50 8.58", "O 0.56 6.58 8.57", "O 0.50 4.20 9.76", "O 2.32 1.65 10.49", "Ge 0.52 4.18 11.68", "Ge 3.45 2.47 11.77", "O 0.97 6.01 11.67", "O 2.40 4.04 11.63", "O 2.35 1.68 12.98", "O 2.83 5.88 1.00 held", "Ge 4.65 3.36 2.46 held", "Ge 3.99 6.72 2.07 held", "O 5.13 5.14 2.16 held", "O 2.85 8.31 2.16 held", "O 2.83 5.88 3.44 held", "O 4.65 3.36 4.26 held", "Ge 2.83 5.88 5.28 held", "Ge 5.81 4.20 5.51 held", "O 3.28 7.71 5.39 held", "O 4.70 5.73 5.39 held", "O 4.65 3.36 6.68 held", "O 2.83 5.88 7.30", "Ge 4.65 3.36 8.63", "Ge 4.00 6.73 8.52", "O 5.11 5.17 8.60", "O 2.88 8.27 8.59", "O 2.83 5.89 9.75", "O 4.66 3.34 10.55", "Ge 2.83 5.86 11.63", "Ge 5.82 4.20 11.72", "O 3.29 7.68 11.81", "O 4.69 5.73 11.76", "O 4.65 3.38 13.02", "O 0.94 6.08 15.29", "S 1.65 5.11 14.50", "O 2.69 5.76 13.62", "O 0.73 4.23 13.69", "C 2.58 3.97 15.55", "C 2.58 4.39 17.02", "C 3.28 3.33 17.85", "F 2.59 2.12 17.75", "F 4.55 3.09 17.39", "C 3.39 3.71 19.37", "F 4.48 4.52 19.51", "F 2.28 4.42 19.73", "C 3.53 2.49 20.35", "F 2.34 1.83 20.36", "F 4.50 1.66 19.86", "C 3.90 2.88 21.83", "F 3.04 3.86 22.24", "F 5.17 3.37 21.83", "C 3.81 1.70 22.86", "F 4.67 0.72 22.45", "F 2.54 1.21 22.86", "C 4.17 2.10 24.34", "F 5.42 2.65 24.36", "F 3.27 3.03 24.76", "C 4.15 0.91 25.35", "F 5.13 0.01 25.01", "F 2.94 0.28 25.31", "C 4.40 1.31 26.85", "F 5.57 1.98 26.99", "F 3.39 2.09 27.31", "F 4.45 0.18 27.59", "H 2.13 2.98 15.37", "H 3.60 3.97 15.13", "H 3.11 5.34 17.15", "H 1.56 4.51 17.40", "O -0.06 -1.68 14.83", "S 1.22 -2.42 15.03", "O 1.99 -2.52 13.74", "O 1.10 -3.69 15.70", "C 2.20 -1.34 16.07", "C 1.52 -1.19 17.45", "C 2.29 -1.95 18.51", "F 2.51 -3.26 18.13", "F 3.54 -1.38 18.67", "C 1.58 -1.96 19.91", "F 1.18 -0.69 20.19", "F 0.46 -2.74 19.79", "C 2.48 -2.48 21.09", "F 3.05 -3.66 20.71", "F 3.46 -1.56 21.29", "C 1.73 -2.70 22.45", "F 0.75 -3.64 22.27", "F 1.14 -1.51 22.80", "C 2.66 -3.17 23.62", "F 3.65 -2.25 23.81", "F 3.23 -4.36 23.26", "C 1.93 -3.39 24.99", "F 1.32 -2.23 25.36", "F 0.97 -4.36 24.82", "C 2.86 -3.84 26.17", "F 3.81 -2.88 26.39", "F 3.48 -5.01 25.83", "C 2.12 -4.08 27.53", "F 1.55 -2.94 27.98", "F 1.18 -5.04 27.41", "F 3.04 -4.49 28.44", "H 3.20 -1.80 16.13", "H 2.30 -0.38 15.54", "H 1.51 -0.13 17.75", "H 0.48 -1.54 17.43", "H 5.10 2.85 13.72", "H 7.07 4.49 13.83"]}, "run_times": ["rev-vdW-DF2 relaxation of a molecule in VASP, with the learned potential PET-MAD-S choosing the steps, 3 runs (36 atoms): 554 to 1,291 s each on 32 vCPUs (AMD EPYC).", "single points of a molecule in VASP, in rev-vdW-DF2, optB88-vdW, BEEF-vdW (36 atoms): 1,272 s on 32 vCPUs (AMD EPYC).", "single points of a molecule in VASP, in r²SCAN+rVV10 (36 atoms): 409 s on 32 vCPUs (Intel Xeon).", "search over packings with the learned potential PET-MAD-S and D3, 12 runs (96 to 192 atoms): 894 to 2,726 s each on 32 vCPUs (AMD EPYC, Intel Xeon).", "rev-vdW-DF2 relaxation in VASP, with the learned potential PET-MAD-S choosing the steps, 14 runs (72 to 192 atoms): 553 to 8,801 s each on 32 vCPUs (AMD EPYC, Intel Xeon).", "single points in VASP, in rev-vdW-DF2, optB88-vdW, BEEF-vdW, 5 runs (72 to 192 atoms): 716 to 4,487 s each on 32 vCPUs (AMD EPYC, Intel Xeon).", "single points in VASP, in r²SCAN+rVV10, 6 runs (48 to 192 atoms): 762 to 4,935 s each on 32 vCPUs (AMD EPYC, Intel Xeon).", "single points in VASP, in rev-vdW-DF2, with spin, 3 runs (84 to 192 atoms): 606 to 3,029 s each on 32 vCPUs (AMD EPYC).", "search over packings with the learned potential PET-MAD-S and D3, 6 runs (60 to 84 atoms): 304 to 811 s each on 16 vCPUs (AMD EPYC).", "rev-vdW-DF2 relaxation in VASP, with the learned potential PET-MAD-S choosing the steps, 3 runs (48 atoms): 710 to 1,303 s each on 16 vCPUs (AMD EPYC).", "single points in VASP, in rev-vdW-DF2, optB88-vdW, BEEF-vdW (48 atoms): 1,106 s on 16 vCPUs (AMD EPYC)."]}